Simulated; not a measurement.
{"formula": "La2TcO5", "space_group": "I4/m", "property": "band gap", "method": {"name": "HSE06, without phonons or spin–orbit coupling, but for the values that name the coupling", "program": "dft", "known_error": "In our tests on 150 semiconductors to which it gave 1 to 4 eV, HSE06 missed the measured gap by 0.3 eV on average, and was up to about 1 eV too narrow in ionic ones."}, "notes": ["HSE06's band edges were sought on its k-mesh, at points where the ground state's bands lie at or near their edges, and where its own levels pointed to a narrower gap. So a place that symmetry doesn't fix is usually taken from those bands, and is only rough.", "Coordinates of k are in the reciprocal axes of the conventional cell."], "values": {"band_gap_eV": 1.93, "gap_type": "indirect, but nearly direct", "valence_top_at": "near k = (0.48, 0.48, 0.41)", "conduction_bottom_at": "Γ", "least_direct_gap_eV": 1.96, "least_direct_gap_at": "near k = (0, 0, 0.42)", "band_gap_with_spin_orbit_eV": 1.9}, "structure": {"cell": {"a": 8.953, "c": 5.957}, "sites": [["La", "8h", 0.1033, 0.3156, 0], ["Tc", "4e", 0, 0, 0.3166], ["O", "4d", 0, 0.5, 0.25], ["O", "16i", 0.0948, 0.8139, 0.2466]], "relaxed_in": "r²SCAN", "starting_structure": "a guess, made by putting other elements into another crystal's structure, and relaxing or resizing it with learned potentials"}, "ground_state": {"method": "r²SCAN", "program": "dft", "energy_above_hull_meV_per_atom": 0, "band_gap_eV": 0.99, "magnetic_order": "none"}, "notes_on_the_results": {"notes": ["The gap with spin–orbit coupling is HSE06's, less the 0.03 eV that the coupling takes from the gap in r²SCAN on this structure."]}, "run_times": {"this_property": ["HSE06 single point with band energies (16 atoms, 81 k-points, bands at 8 k-points): 28 s on 16 vCPUs (AMD EPYC).", "r²SCAN+SOC single point with band energies (16 atoms, 81 k-points, with a search for the band edges over many further k-points): 15 s on 16 vCPUs (Intel Xeon).", "Together these used 11 vCPU-minutes.", "Of these, the runs added for a study of the band edges with spin–orbit coupling (methods run: r²SCAN+SOC) used 4.0 vCPU-minutes.", "A calculation may also rest on runs that weren't added for it."]}}